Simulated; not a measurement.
{"series": "Local modes of v_As–H_i in In₀.₅Ga₀.₅As, with In and Ga in alternate (001) planes (the real alloy is mostly random), by charge", "what_changes": "the charge", "about": "These values are gathered from the members' own records, and the series may have further members that aren't given here. A pair of members is compared in the methods that have both. The methods disagree on it if two put it in opposite orders, each by more than any stated margin, and it's otherwise too close to tell if one is within that margin. Signs are counted likewise. A percentage is null where the mean size is within the margin. Agreement between methods doesn't show that they're right.", "quantities": [{"quantity": "the harmonic wavenumber of the highest local vibrational mode of the defect's light atoms and their neighbours, in cm⁻¹", "methods_and_checks": ["Plane-wave PAW DFT in VASP, by finite displacements, in cells of 64 to 224 sites. Each method relaxes the defect itself, on one fixed lattice. A mode counts as local only outside the host's phonon bands, so a defect with none may still vibrate faster than one whose mode lies in a gap between them. Another method's value is for the mode that is highest in r²SCAN, though it may not be that method's own highest. It's r²SCAN's value times their ratio, which may be from a smaller cell or fewer k-points. A small v is a vacancy. For modes of H, r²SCAN passed a check against 43 measured lines, mostly stretches, in Si, Ge, III–V and II–VI compounds and oxides. Taking the anharmonic fundamental where one is given, it was 3.3% off on average and 12% at worst, and its changes between defects in one host were 15% off, with the right sign in all 61 that were over 3%. Ten of those stretches have only a harmonic value, which was 5% too high on average. With the same anharmonic shifts, HSE06 was about 4% off (mostly too high), PBEsol 6% (mostly too low) and RPBE 3%."], "members": [{"member": "0", "note": "In r²SCAN it lies 604% above the host's phonon bands. The light atom with the largest share is H (99%), which is nearest to Ga at 1.56 Å. Its form may be metastable in r²SCAN.", "r²SCAN": 1880.0, "HSE06": 1893.0, "PBEsol": 1766.0, "RPBE": 1806.0}, {"member": "+2", "note": "In r²SCAN it lies 254% above the host's phonon bands. The light atom with the largest share is H (100%), which is nearest to In at 2.01 Å and In at 2.01 Å. Its form may be metastable in r²SCAN.", "r²SCAN": 947.0, "HSE06": 936.0, "PBEsol": 951.0, "RPBE": 979.0}], "agreement": {"margin": 10.0, "all methods": {"on_each_member's_sign": {"agree": 2, "disagree": 0}, "on_each_pair's_order": {"agree": 1, "disagree": 0}}, "HSE06 against r²SCAN": {"on_each_member's_sign": {"agree": 2, "disagree": 0}, "on_each_pair's_order": {"agree": 1, "disagree": 0}, "mean_difference": 1.0, "mean_absolute_difference_as_percent_of_the_mean_size": 0.8, "mean_absolute_difference_in_changes_between_members_as_percent_of_their_mean_size": 2.6}, "PBEsol against r²SCAN": {"on_each_member's_sign": {"agree": 2, "disagree": 0}, "on_each_pair's_order": {"agree": 1, "disagree": 0}, "mean_difference": -55.0, "mean_absolute_difference_as_percent_of_the_mean_size": 4.2, "mean_absolute_difference_in_changes_between_members_as_percent_of_their_mean_size": 12.6}, "RPBE against r²SCAN": {"on_each_member's_sign": {"agree": 2, "disagree": 0}, "on_each_pair's_order": {"agree": 1, "disagree": 0}, "mean_difference": -21.0, "mean_absolute_difference_as_percent_of_the_mean_size": 3.7, "mean_absolute_difference_in_changes_between_members_as_percent_of_their_mean_size": 11.4}}}]}